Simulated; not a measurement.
{"material": "P-6m2 InSe(0001) on P2₁3 RuSi(100)", "family": "junctions of semiconductors and insulators", "design": {"substrate": "RuSi", "film": "InSe P-6m2", "fit": 1}, "method": "One abrupt interface between two stoichiometric slabs in vacuum, at 0 K, with the film strained to the substrate. Indices are on the axes of each space group's standard setting. Each crystal was relaxed beforehand in r²SCAN+rVV10 in VASP. The learned potential PET-MAD ranked its faces and endings, and with D3 chose the arrangement, and but for magnetic metals and some other magnets set the film's thinning and inner displacements and each slab's far face, which DFT holds as they are. r²SCAN+rVV10 in our DFT code (PAW, 480 eV, dipole correction) relaxed up to 6 Å on each side of the interface, and the same atoms of each slab alone, for up to three pairs of endings. The values are those of the pair with the highest work of separation less the cost of its two cuts, which is the potential's less what the bare slabs gain in DFT. Band edges are those of the unstrained bulk crystals in HSE06, plus any spin–orbit shift from r²SCAN in VASP, lined up by the atoms' potentials in each slab's middle, and followed to the interface along any field there.", "check_against_measurements": {"summary": "The valence offsets were compared with published measurements on 103 pairs, whatever face was measured, and the conduction offsets on 40, many of them derived from measured gaps. They were 0.91 and 0.93 eV off (root mean square). Half of the valence offsets were within 0.38 eV, but 19 missed by over 1 eV, and the worst by 3.9 eV. Sorted afterwards, those with a face that is said to be made neutral by a partly filled plane, or with a warning of a field, did no better than predicting no change, and those with a gap of over 6 eV were about 1.2 eV off. The work and the dipole are unchecked. About a fifth of the library was added after this comparison: most of its magnets, ordered alloys and semimetals, every crystal of over 24 atoms, and those with Pr, Nd or a noble gas.", "properties": {"valence offset": {"bar": "missed, with a mean error in a change of 0.92 eV, against a bar of 0.35 and 1.76 for predicting no change", "least_change_taken_as_resolved": "0.95 eV"}, "conduction offset": {"bar": "missed, with a mean error in a change of 0.70 eV, against a bar of 0.35 and 1.42 for predicting no change", "least_change_taken_as_resolved": "0.95 eV"}}}, "warnings": ["Nothing tests how far the two crystals would react in time, or whether this interface could be grown. Other faces, endings or oxygen contents can give very different values."], "caution": "Some of these results are doubtful; see the notes after them.", "substrate": {"formula": "RuSi", "space_group": "P2_13", "lattice_lengths_A": [4.701, 4.701, 4.701], "face": "(100)", "cells_in_the_ending": 1, "outer_planes_before_relaxing": "RuSi, RuSi at 1.1 Å, RuSi at 2.4 Å", "on_the_relaxed_bare_face": "each element's outermost atom lies at a depth of 0.0 Å for Ru and 0.1 Å for Si", "hse06_gap_eV": 0.7, "r2scan_rvv10_gap_without_spin_orbit_coupling_eV": 0.3, "spin_orbit_coupling_included": true, "bare_ionisation_energy_eV": 4.98, "bare_electron_affinity_eV": 4.28}, "film": {"formula": "InSe", "space_group": "P-6m2", "lattice_lengths_A": [4.026, 4.026, 16.891], "face": "(0001)", "cells_in_the_ending": 1, "outer_planes_before_relaxing": "Se, In at 1.3 Å", "on_the_relaxed_bare_face": "each element's outermost atom lies at a depth of 0.0 Å for Se and 1.3 Å for In", "note": "The lattice lengths are the unstrained crystal's, and the bare levels the strained film's.", "hse06_gap_eV": 1.1, "r2scan_rvv10_gap_without_spin_orbit_coupling_eV": 0.79, "spin_orbit_coupling_included": true, "bare_ionisation_energy_eV": 5.61, "bare_electron_affinity_eV": 4.51}, "fit": "5 cells of InSe(0001) on 3 of RuSi(100), with [10-10] along [011], in 66.3 Å² and 200 atoms; the film is strained by −0.9% and −4.7% in the plane and +2.0% along its normal", "values": {"valence_offset_eV": -0.78, "conduction_offset_eV": -0.37, "work_of_separation_J_per_m2": 0.78, "shortest_distance_across_A": 2.47, "interface_dipole_eV": -0.14, "alignment": "staggered (type II), with the lower conduction edge in InSe and the higher valence edge in RuSi"}, "standard_errors": {"valence_offset_eV": 0.2, "conduction_offset_eV": 0.2, "interface_dipole_eV": 0.2}, "definitions": {"valence_offset_eV": "The film's valence edge less the substrate's.", "conduction_offset_eV": "The film's conduction edge less the substrate's.", "work_of_separation_J_per_m2": "The energy to part the interface into two relaxed slabs, with the film still strained.", "shortest_distance_across_A": "The shortest distance between an atom of the substrate and one of the film.", "interface_dipole_eV": "How far joining raises the film's levels against the substrate's, from where a common vacuum level puts them.", "standard_errors": "Rough allowances for tied endings, a field in a slab, charge in r²SCAN's bands or a semimetal's gap on the k-mesh. They aren't statistical, and leave out the method's own error."}, "search": ["the learned potential PET-MAD, with D3's dispersion, relaxed 32 placings, and has a work of separation of 0.96 J/m² for this one", "RuSi ends, before relaxing and in one cell of its face, in RuSi, RuSi at 1.1 Å, RuSi at 2.4 Å", "InSe ends, before relaxing and in one cell of its face, in Se, In at 1.3 Å"], "other_endings": [], "bonding": "shortest distance across 2.47 Å (Se–Ru, the film's atom first); contacts within 1.17 times their covalent radii and 0.7 Å of both atoms' shortest: Se–Ru 4.5 per nm² at 2.47–2.70 Å", "structure": {"cell_A": [[4.701, 4.701, 0.0], [-9.402, 4.701, 0.0], [0.0, 0.0, 69.12]], "symbols": "Ru Si Si Ru Ru Si Si Ru Ru Si Si Ru Ru Si Si Ru Ru Si Si Ru Ru Si Si Ru Ru Si Si Ru Ru Si Si Ru Ru Si Si Ru Ru Si Si Ru Ru Si Si Ru Ru Si Si Ru Ru Si Si Ru Ru Si Si Ru Ru Si Si Ru Ru Si Si Ru Ru Si Si Ru Ru Si Si Ru Ru Si Si Ru Ru Si Si Ru Ru Si Si Ru Ru Si Si Ru Ru Si Si Ru Ru Si Si Ru Ru Si Si Ru Ru Si Si Ru Ru Si Si Ru Ru Si Si Ru Ru Si Si Ru Ru Si Si Ru Se In In Se Se In In Se Se In In Se Se In In Se Se In In Se Se In In Se Se In In Se Se In In Se Se In In Se Se In In Se Se In In Se Se In In Se Se In In Se Se In In Se Se In In Se Se In In Se Se In In Se Se In In Se Se In In Se Se In In Se", "substrate_atoms": 120, "positions_from_the_learned_potential_A": [[-4.21, 6.71, 6.81], [-1.82, 7.5, 6.85], [-4.28, 9.04, 7.54], [-1.85, 5.18, 7.7], [-2.86, 7.62, 9.03], [-0.42, 6.64, 9.04], [-2.75, 5.13, 9.91], [-5.25, 4.15, 10.05], [-4.15, 6.49, 11.27], [-1.93, 7.47, 11.42], [-4.29, 8.99, 12.24], [-1.79, 5.27, 12.39], [-2.92, 7.62, 13.61], [-0.41, 6.64, 13.77], [-2.76, 5.11, 14.59], [-5.27, 4.14, 14.74], [-4.14, 6.49, 15.96], [-1.94, 7.46, 16.12], [-4.29, 8.99, 16.94], [-1.79, 5.27, 17.09], [-2.92, 7.62, 18.31], [-0.41, 6.64, 18.47], [-2.76, 5.11, 19.29], [-5.27, 4.14, 19.44], [-4.14, 6.49, 20.67], [-1.94, 7.46, 20.82], [-4.29, 8.99, 21.64], [-1.79, 5.27, 21.79], [-2.92, 7.62, 23.02], [-0.41, 6.64, 23.17], [-2.78, 5.11, 23.98], [-5.25, 4.15, 24.13], [-4.16, 6.5, 25.35], [-1.96, 7.49, 25.46], [-4.28, 9.01, 26.41], [-1.84, 5.28, 26.32], [-2.84, 7.54, 27.66], [-0.45, 6.72, 27.85], [-2.97, 5.2, 28.43], [-5.22, 4.35, 28.64], [0.49, 2.01, 6.81], [-6.52, 7.5, 6.85], [0.42, 4.34, 7.54], [-6.55, 5.18, 7.7], [1.84, 2.91, 9.03], [-5.13, 6.64, 9.04], [-7.45, 5.13, 9.91], [-5.25, 8.85, 10.05], [0.55, 1.79, 11.27], [-6.64, 7.47, 11.42], [0.41, 4.29, 12.24], [-6.49, 5.27, 12.39], [1.79, 2.92, 13.61], [-5.11, 6.64, 13.77], [-7.46, 5.11, 14.59], [4.14, 4.14, 14.74], [0.56, 1.79, 15.96], [2.76, 2.76, 16.12], [0.41, 4.29, 16.94], [-6.49, 5.27, 17.09], [1.79, 2.92, 18.31], [-5.11, 6.64, 18.47], [-7.46, 5.11, 19.29], [4.14, 4.14, 19.44], [0.56, 1.79, 20.67], [2.76, 2.76, 20.82], [0.41, 4.29, 21.64], [-6.49, 5.27, 21.79], [1.79, 2.92, 23.02], [-5.11, 6.64, 23.17], [-7.48, 5.13, 23.99], [4.14, 4.15, 24.16], [0.54, 1.82, 25.38], [2.73, 2.83, 25.55], [0.39, 4.25, 26.36], [-6.53, 5.31, 26.37], [1.82, 2.87, 27.8], [-5.12, 6.69, 27.86], [-7.54, 5.17, 28.54], [-5.08, 9.0, 28.78], [0.49, 6.71, 6.81], [-1.82, 2.8, 6.85], [-4.28, 4.34, 7.54], [2.85, 5.18, 7.7], [-2.86, 2.91, 9.03], [-0.42, 1.94, 9.04], [1.95, 5.13, 9.91], [-0.55, 4.15, 10.05], [0.55, 6.49, 11.27], [-1.93, 2.77, 11.42], [-4.29, 4.29, 12.24], [2.92, 5.27, 12.39], [-2.92, 2.92, 13.61], [-0.41, 1.94, 13.77], [1.94, 5.11, 14.59], [-0.56, 4.14, 14.74], [0.56, 6.49, 15.96], [-1.94, 2.76, 16.12], [-4.29, 4.29, 16.94], [2.92, 5.27, 17.09], [-2.92, 2.92, 18.31], [-0.41, 1.94, 18.47], [1.94, 5.11, 19.29], [-0.56, 4.14, 19.44], [0.56, 6.49, 20.67], [-1.94, 2.76, 20.82], [-4.29, 4.29, 21.64], [2.92, 5.27, 21.79], [-2.92, 2.92, 23.02], [-0.41, 1.94, 23.17], [1.94, 5.11, 23.99], [-0.55, 4.13, 24.12], [0.57, 6.47, 25.35], [-1.94, 2.75, 25.48], [-4.3, 4.27, 26.34], [2.9, 5.26, 26.48], [-2.87, 2.85, 27.67], [-0.43, 2.02, 27.9], [1.59, 5.25, 28.48], [-0.64, 4.43, 28.67], [-2.68, 3.39, 62.31], [0.42, 6.5, 60.98], [0.42, 6.51, 58.2], [-2.69, 3.4, 56.87], [-4.87, 4.03, 53.69], [-2.7, 3.38, 52.37], [-2.7, 3.38, 49.58], [-4.87, 4.03, 48.26], [-2.69, 3.4, 45.08], [0.43, 6.51, 43.75], [0.42, 6.51, 40.97], [-2.69, 3.4, 39.64], [-4.87, 4.03, 36.46], [-2.7, 3.38, 35.13], [-2.7, 3.27, 32.31], [-4.9, 4.05, 31.03], [-5.5, 6.21, 62.31], [-7.1, 4.62, 60.98], [-7.1, 4.63, 58.2], [-5.51, 6.22, 56.87], [1.72, 2.15, 53.69], [-5.52, 6.2, 52.37], [-5.52, 6.2, 49.58], [1.71, 2.15, 48.26], [-5.51, 6.22, 45.08], [-7.1, 4.63, 43.75], [-7.1, 4.63, 40.97], [-5.51, 6.22, 39.64], [1.72, 2.15, 36.46], [-5.52, 6.21, 35.15], [-5.53, 6.25, 32.38], [1.74, 2.18, 30.98], [-1.74, 7.15, 62.31], [-3.34, 5.56, 60.98], [-3.34, 5.57, 58.2], [-1.75, 7.16, 56.87], [-3.93, 7.8, 53.69], [-1.76, 7.14, 52.37], [-1.76, 7.14, 49.58], [-3.93, 7.79, 48.26], [-1.75, 7.16, 45.08], [-3.34, 5.57, 43.75], [-3.34, 5.57, 40.97], [-1.75, 7.16, 39.64], [-3.93, 7.8, 36.46], [-1.77, 7.15, 35.11], [-1.84, 7.08, 32.25], [-4.04, 7.84, 30.88], [1.08, 4.33, 62.31], [-0.52, 2.74, 60.98], [-0.52, 2.75, 58.2], [1.07, 4.34, 56.87], [-1.11, 4.97, 53.69], [1.06, 4.32, 52.37], [1.06, 4.32, 49.58], [-1.11, 4.97, 48.26], [1.07, 4.34, 45.08], [-0.51, 2.75, 43.75], [-0.52, 2.75, 40.97], [1.07, 4.34, 39.64], [-1.11, 4.97, 36.46], [1.07, 4.32, 35.17], [1.22, 4.3, 32.43], [-0.98, 4.84, 31.06], [0.14, 0.57, 62.31], [3.25, 3.68, 60.98], [3.24, 3.69, 58.2], [0.13, 0.58, 56.87], [-2.05, 1.21, 53.69], [0.12, 0.56, 52.37], [0.12, 0.56, 49.58], [-2.05, 1.21, 48.26], [0.13, 0.58, 45.08], [3.25, 3.69, 43.75], [3.24, 3.69, 40.97], [0.13, 0.58, 39.64], [-2.05, 1.21, 36.46], [0.12, 0.56, 35.16], [0.21, 0.57, 32.38], [-1.95, 1.12, 30.9]], "relaxed_positions_A": [[-4.21, 6.71, 6.81], [-1.82, 7.5, 6.85], [-4.28, 9.04, 7.54], [-1.85, 5.18, 7.7], [-2.86, 7.62, 9.03], [-0.42, 6.64, 9.04], [-2.75, 5.13, 9.91], [-5.25, 4.15, 10.05], [-4.15, 6.49, 11.27], [-1.93, 7.47, 11.42], [-4.29, 8.99, 12.24], [-1.79, 5.27, 12.39], [-2.92, 7.62, 13.61], [-0.41, 6.64, 13.77], [-2.76, 5.11, 14.59], [-5.27, 4.14, 14.74], [-4.14, 6.49, 15.96], [-1.94, 7.46, 16.12], [-4.29, 8.99, 16.94], [-1.79, 5.27, 17.09], [-2.92, 7.62, 18.31], [-0.41, 6.64, 18.47], [-2.76, 5.11, 19.29], [-5.27, 4.14, 19.44], [-4.14, 6.49, 20.67], [-1.94, 7.46, 20.82], [-4.29, 8.99, 21.64], [-1.79, 5.27, 21.79], [-2.92, 7.62, 23.02], [-0.41, 6.64, 23.17], [-2.77, 5.11, 24.0], [-5.26, 4.14, 24.13], [-4.16, 6.5, 25.34], [-1.96, 7.49, 25.48], [-4.27, 9.01, 26.41], [-1.82, 5.28, 26.35], [-2.85, 7.53, 27.66], [-0.45, 6.7, 27.92], [-2.94, 5.17, 28.48], [-5.23, 4.36, 28.71], [0.49, 2.01, 6.81], [-6.52, 7.5, 6.85], [0.42, 4.34, 7.54], [-6.55, 5.18, 7.7], [1.84, 2.91, 9.03], [-5.13, 6.64, 9.04], [-7.45, 5.13, 9.91], [-5.25, 8.85, 10.05], [0.55, 1.79, 11.27], [-6.64, 7.47, 11.42], [0.41, 4.29, 12.24], [-6.49, 5.27, 12.39], [1.79, 2.92, 13.61], [-5.11, 6.64, 13.77], [-7.46, 5.11, 14.59], [4.14, 4.14, 14.74], [0.56, 1.79, 15.96], [2.76, 2.76, 16.12], [0.41, 4.29, 16.94], [-6.49, 5.27, 17.09], [1.79, 2.92, 18.31], [-5.11, 6.64, 18.47], [-7.46, 5.11, 19.29], [4.14, 4.14, 19.44], [0.56, 1.79, 20.67], [2.76, 2.76, 20.82], [0.41, 4.29, 21.64], [-6.49, 5.27, 21.79], [1.79, 2.92, 23.02], [-5.11, 6.64, 23.17], [-7.48, 5.12, 24.0], [4.15, 4.14, 24.15], [0.54, 1.81, 25.36], [2.74, 2.81, 25.53], [0.4, 4.28, 26.37], [-6.52, 5.29, 26.39], [1.81, 2.86, 27.72], [-5.13, 6.68, 27.89], [-7.55, 5.15, 28.56], [-5.12, 8.98, 28.78], [0.49, 6.71, 6.81], [-1.82, 2.8, 6.85], [-4.28, 4.34, 7.54], [2.85, 5.18, 7.7], [-2.86, 2.91, 9.03], [-0.42, 1.94, 9.04], [1.95, 5.13, 9.91], [-0.55, 4.15, 10.05], [0.55, 6.49, 11.27], [-1.93, 2.77, 11.42], [-4.29, 4.29, 12.24], [2.92, 5.27, 12.39], [-2.92, 2.92, 13.61], [-0.41, 1.94, 13.77], [1.94, 5.11, 14.59], [-0.56, 4.14, 14.74], [0.56, 6.49, 15.96], [-1.94, 2.76, 16.12], [-4.29, 4.29, 16.94], [2.92, 5.27, 17.09], [-2.92, 2.92, 18.31], [-0.41, 1.94, 18.47], [1.94, 5.11, 19.29], [-0.56, 4.14, 19.44], [0.56, 6.49, 20.67], [-1.94, 2.76, 20.82], [-4.29, 4.29, 21.64], [2.92, 5.27, 21.79], [-2.92, 2.92, 23.02], [-0.41, 1.94, 23.17], [1.94, 5.11, 24.01], [-0.55, 4.13, 24.12], [0.56, 6.48, 25.35], [-1.95, 2.79, 25.51], [-4.29, 4.29, 26.37], [2.92, 5.28, 26.46], [-2.88, 2.83, 27.69], [-0.43, 1.99, 27.96], [1.68, 5.19, 28.52], [-0.61, 4.4, 28.72], [-2.69, 3.34, 62.43], [0.42, 6.45, 61.1], [0.41, 6.45, 58.32], [-2.7, 3.34, 56.99], [-4.87, 3.98, 53.81], [-2.7, 3.33, 52.49], [-2.71, 3.33, 49.71], [-4.88, 3.98, 48.38], [-2.69, 3.34, 45.2], [0.42, 6.45, 43.87], [0.41, 6.45, 41.09], [-2.7, 3.34, 39.76], [-4.87, 3.98, 36.58], [-2.7, 3.33, 35.23], [-2.7, 3.23, 32.41], [-4.91, 4.02, 31.14], [-5.51, 6.16, 62.43], [-7.1, 4.57, 61.1], [-7.11, 4.57, 58.32], [-5.52, 6.16, 56.99], [1.71, 2.1, 53.81], [-5.52, 6.15, 52.49], [-5.53, 6.15, 49.71], [1.71, 2.1, 48.38], [-5.51, 6.16, 45.2], [-7.1, 4.57, 43.87], [-7.11, 4.57, 41.09], [-5.52, 6.16, 39.76], [1.71, 2.1, 36.58], [-5.52, 6.15, 35.27], [-5.55, 6.22, 32.5], [1.7, 2.13, 31.16], [-1.75, 7.1, 62.43], [-3.34, 5.51, 61.1], [-3.35, 5.51, 58.32], [-1.76, 7.1, 56.99], [-3.93, 7.74, 53.81], [-1.76, 7.09, 52.49], [-1.77, 7.09, 49.71], [-3.94, 7.74, 48.38], [-1.75, 7.1, 45.2], [-3.34, 5.51, 43.87], [-3.35, 5.51, 41.09], [-1.76, 7.1, 39.76], [-3.93, 7.74, 36.58], [-1.77, 7.09, 35.22], [-1.87, 7.08, 32.35], [-4.08, 7.82, 30.99], [1.07, 4.28, 62.43], [-0.52, 2.69, 61.1], [-0.53, 2.69, 58.32], [1.07, 4.28, 56.99], [-1.11, 4.92, 53.81], [1.06, 4.27, 52.49], [1.05, 4.27, 49.71], [-1.12, 4.92, 48.38], [1.07, 4.28, 45.2], [-0.52, 2.69, 43.87], [-0.53, 2.69, 41.09], [1.07, 4.28, 39.76], [-1.11, 4.92, 36.58], [1.06, 4.27, 35.29], [1.15, 4.29, 32.54], [-1.02, 4.83, 31.14], [0.13, 0.52, 62.43], [3.24, 3.63, 61.1], [3.24, 3.63, 58.32], [0.12, 0.52, 56.99], [-2.05, 1.16, 53.81], [0.12, 0.51, 52.49], [0.11, 0.51, 49.71], [-2.06, 1.16, 48.38], [0.13, 0.52, 45.2], [3.24, 3.63, 43.87], [3.24, 3.63, 41.09], [0.12, 0.52, 39.76], [-2.05, 1.16, 36.58], [0.11, 0.51, 35.28], [0.17, 0.52, 32.53], [-1.97, 1.07, 31.03]], "largest_force_eV_per_A": 0.075}, "notes_on_the_results": {"warnings": ["Alone, the slab of RuSi has states deep in its gap, as a face that isn't fully reconstructed does. Its bare levels, the dipole and the work may therefore be far from a real surface's, and so may the line-up where the crystals hardly bond.", "In r²SCAN's narrower gaps the two crystals' bands overlap, so charge that passes between them may make the offsets too small."]}, "run_times": ["structure search with the learned potential PET-MAD and D3 (200 atoms): 312 s on 16 vCPUs (AMD EPYC).", "r²SCAN+rVV10 potentials and edges of a bulk crystal in our DFT code, 2 runs (8 atoms): 6 to 7 s each on 16 vCPUs (AMD EPYC).", "HSE06 band edges of a bulk crystal in our DFT code, 2 runs (8 atoms): 9 to 10 s each on 16 vCPUs (AMD EPYC).", "r²SCAN+rVV10 relaxation of a slab in our DFT code, 3 runs (80 to 200 atoms): 174 to 1,195 s each on 16 vCPUs (AMD EPYC, Intel Xeon).", "r²SCAN+rVV10 single point of a slab in our DFT code, 3 runs (80 to 200 atoms): 68 to 617 s each on 16 vCPUs (AMD EPYC, Intel Xeon)."]}